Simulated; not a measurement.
{"formula": "Sc6Ag5Al", "space_group": "Cmmm", "property": "Bader charges", "method": {"name": "r²SCAN, with Bader's analysis of the density", "program": "our DFT code", "known_error": "In our tests on over 100 crystals, our DFT code's and VASP's mean charges of an element differed by 0.01 e in the median, and by about 0.3 e at most, in perchlorates, where our DFT code's match a calculation with all the electrons."}, "notes": ["Sites are numbered by element in the order of the structure's list, and are given only where an element's atoms differ by 0.05 e or more.", "A Bader charge is not an oxidation state: in a salt it's usually smaller, and in an alloy it also counts how the atoms share the space.", "Our own script averages the atoms' charges, and gives any maximum of the density on a bond between two like atoms of a non-metal or metalloid to those atoms.", "Electrons between the atoms, as in an electride, count as an atom's unless the density has a maximum there."], "structure": {"cell": {"a": 4.818, "b": 14.49, "c": 6.843}, "sites": [["Sc", "4k", 0, 0, 0.2466], ["Sc", "8n", 0, 0.3325, 0.2514], ["Ag", "2b", 0.5, 0, 0], ["Ag", "4i", 0, 0.1684, 0], ["Ag", "4j", 0, 0.1586, 0.5], ["Al", "2c", 0.5, 0, 0.5]], "relaxed_in": "r²SCAN", "starting_structure": "a guess, made by putting other elements into a known structure and scaling its cell"}, "values": {"mean_charges_e": {"Sc": 1.52, "Ag": -1.57, "Al": -1.27}, "charges_of_unlike_sites_e": {"Ag1": -1.52, "Ag2": -1.56, "Ag3": -1.6}, "mean_basin_volumes_Å3": {"Sc": 12.2, "Ag": 27.8, "Al": 26.5}}, "ground_state": {"method": "r²SCAN", "program": "our DFT code", "energy_above_hull_meV_per_atom": 0, "magnetic_order": "none"}, "run_times": {"this_property": ["Our DFT code, r²SCAN single point with Bader charges (12 atoms, 420 k-points): 16 s on 16 vCPUs (AMD EPYC)."]}}